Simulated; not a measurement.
{"formula": "RbHfSe2F", "space_group": "P2_1/m", "property": "Bader charges", "method": {"name": "r²SCAN+rVV10, with Bader's analysis of the density", "program": "our DFT code", "known_error": "In our tests on over 100 crystals, our DFT code's and VASP's mean charges of an element differed by 0.01 e in the median, and by about 0.3 e at most, in perchlorates, where our DFT code's match a calculation with all the electrons."}, "notes": ["A Bader charge is not an oxidation state: in a salt it's usually smaller, and in an alloy it also counts how the atoms share the space.", "Our own script averages the atoms' charges, and gives any maximum of the density on a bond between two like atoms of a non-metal or metalloid to those atoms.", "The values leave out spin–orbit coupling.", "The remaining notes are on the crystal's structure and ground state.", "The gap in r²SCAN+rVV10 is typically 20 to 30% too narrow, by our tests."], "values": {"mean_charges_e": {"Rb": 0.85, "Hf": 2.28, "Se": -1.18, "F": -0.78}, "mean_basin_volumes_Å3": {"Rb": 26.9, "Hf": 12.6, "Se": 37.1, "F": 16.5}}, "structure": {"cell": {"a": 7.849, "b": 3.86, "c": 9.106, "beta": 108.24}, "sites": [["Rb", "2e", 0.1877, 0.25, 0.3012], ["Hf", "2e", 0.3304, 0.25, 0.8232], ["Se", "2e", 0.6494, 0.25, 0.3655], ["Se", "2e", 0.6909, 0.25, 0.9706], ["F", "2e", 0.066, 0.25, 0.7553]], "relaxed_in": "r²SCAN+rVV10", "starting_structure": "a guess, made by putting other elements into a known structure and scaling its cell"}, "ground_state": {"method": "r²SCAN+rVV10", "program": "our DFT code", "energy_above_hull_meV_per_atom": 0, "magnetic_order": "none"}, "run_times": {"this_property": ["Our DFT code, r²SCAN+rVV10 single point with Bader charges (10 atoms, 144 k-points): 33 s on 4 vCPUs (Intel Xeon)."]}}